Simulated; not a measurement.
{"series": "Core-level shifts of the host's atoms around a guest on a site of As next to a vacancy of Ga in zinc-blende GaAs", "what_changes": "the guest and the charge, and with them at times the shape or the kind of site", "about": "These values are gathered from the members' own records, and the series may have further members that aren't given here. A pair of members is compared in the methods that have both. The methods disagree on it if two put it in opposite orders, each by more than any stated margin, and it's otherwise too close to tell if one is within that margin. Signs are counted likewise. A percentage is null where the mean size is within the margin. Agreement between methods doesn't show that they're right.", "quantities": [{"quantity": "the Ga 2p shift of the defect's own Ga, or else of the one whose bonds it changes most, or if our count of bonds finds none, of the one within 5.5 Å that has the largest initial-state shift, against its own site in the perfect crystal (or, if it's on none, the mean of the sites), in eV", "methods_and_checks": ["Each is a ΔSCF shift in VASP, with a whole core hole, on r²SCAN's structure in a cell of 216 sites, and is positive for a higher binding energy. A small v is a vacancy. This method missed its lab check: r²SCAN's shifts of hosts' atoms were a mean 56% off those measured for the same bonds at surfaces, at interfaces and in films, mostly too large at charged defects and too small at neutral ones, and its shifts of guests were 89% off. That of Si–H in silicon had the wrong sign, and no metal's line was checked. With one k-point, atoms that should be alike beside a deep defect in silicon can differ in their places and shifts, and the most shifted of them is the one given. This host's narrow gap probably gives it the same error."], "members": [{"member": "N_As–v_Ga(-3)", "note": "The Ga is on or near a site of its own, 1.9 Å from the nearest part of the defect, and has 1 N at 1.92 Å and 3 As at 2.51 to 2.53 Å.", "r²SCAN": -0.66, "HSE06": -0.66, "PBEsol": -0.64}, {"member": "O_As–v_Ga(-2)", "note": "The Ga is on or near a site of its own, 2.0 Å from the nearest part of the defect, and has 1 O at 2.00 Å and 3 As at 2.47 to 2.51 Å.", "r²SCAN": 0.04, "HSE06": 0.07, "PBEsol": -0.01}, {"member": "S_As–v_Ga(-2)", "note": "The Ga is on or near a site of its own, 2.4 Å from the nearest part of the defect, and has 1 S at 2.37 Å and 3 As at 2.45 to 2.46 Å.", "r²SCAN": -0.11, "HSE06": -0.1, "PBEsol": -0.13}, {"member": "Se_As–v_Ga(-2)", "note": "The Ga is on or near a site of its own, 2.5 Å from the nearest part of the defect, and has 3 As at 2.45 to 2.46 Å and 1 Se at 2.48 Å.", "r²SCAN": -0.18, "HSE06": -0.17, "PBEsol": -0.19}, {"member": "Si_As–v_Ga(-2)", "note": "The Ga is on or near a site of its own, 2.4 Å from the nearest part of the defect, and has 1 Si at 2.40 Å and 3 As at 2.45 to 2.50 Å.", "r²SCAN": -0.64, "HSE06": -0.61, "PBEsol": -0.62}, {"member": "Te_As–v_Ga(-2)", "note": "The Ga is on or near a site of its own, 2.6 Å from the nearest part of the defect, and has 3 As at 2.44 to 2.45 Å and 1 Te at 2.63 Å.", "r²SCAN": -0.31, "HSE06": -0.31, "PBEsol": -0.3}], "agreement": {"margin": 0.1, "all methods": {"on_each_member's_sign": {"agree": 4, "disagree": 0, "too_close_to_tell": 2}, "on_each_pair's_order": {"agree": 13, "disagree": 0, "too_close_to_tell": 2}}, "HSE06 against r²SCAN": {"on_each_member's_sign": {"agree": 4, "disagree": 0, "too_close_to_tell": 2}, "on_each_pair's_order": {"agree": 13, "disagree": 0, "too_close_to_tell": 2}, "mean_difference": 0.0133, "mean_absolute_difference_as_percent_of_the_mean_size": 4.1, "mean_absolute_difference_in_changes_between_members_as_percent_of_their_mean_size": 4.6}, "PBEsol against r²SCAN": {"on_each_member's_sign": {"agree": 5, "disagree": 0, "too_close_to_tell": 1}, "on_each_pair's_order": {"agree": 13, "disagree": 0, "too_close_to_tell": 2}, "mean_difference": -0.005, "mean_absolute_difference_as_percent_of_the_mean_size": 6.7, "mean_absolute_difference_in_changes_between_members_as_percent_of_their_mean_size": 9.4}}}, {"quantity": "the As 3d shift of any As that is bonded to H, or else of the defect's own As, or else of the one whose bonds it changes most, or if our count of bonds finds none, of the one within 5.5 Å that has the largest initial-state shift, against its own site in the perfect crystal (or, if it's on none, the mean of the sites), in eV", "methods_and_checks": ["Each is a ΔSCF shift in VASP, with a whole core hole, on r²SCAN's structure in a cell of 216 sites, and is positive for a higher binding energy. A small v is a vacancy. This method missed its lab check: r²SCAN's shifts of hosts' atoms were a mean 56% off those measured for the same bonds at surfaces, at interfaces and in films, mostly too large at charged defects and too small at neutral ones, and its shifts of guests were 89% off. That of Si–H in silicon had the wrong sign, and no metal's line was checked. This PAW file for As freezes the shallow 3d shell that holds the hole, which can put its shifts off, above all beside O or F. With one k-point, atoms that should be alike beside a deep defect in silicon can differ in their places and shifts, and the most shifted of them is the one given. This host's narrow gap probably gives it the same error."], "members": [{"member": "N_As–v_Ga(-3)", "note": "The As is on or near a site of its own, 2.2 Å from the nearest part of the defect, and has 3 Ga at 2.41 to 2.42 Å.", "r²SCAN": -1.34, "HSE06": -1.37, "PBEsol": -1.23}, {"member": "O_As–v_Ga(-2)", "note": "The As is on or near a site of its own, 2.2 Å from the nearest part of the defect, and has 3 Ga at 2.41 to 2.42 Å.", "r²SCAN": -1.16, "HSE06": -1.19, "PBEsol": -1.06}, {"member": "S_As–v_Ga(-2)", "note": "The As is on or near a site of its own, 2.2 Å from the nearest part of the defect, and has 3 Ga at 2.42 to 2.43 Å.", "r²SCAN": -1.14, "HSE06": -1.16, "PBEsol": -1.03}, {"member": "Se_As–v_Ga(-2)", "note": "The As is on or near a site of its own, 2.2 Å from the nearest part of the defect, and has 3 Ga at 2.42 to 2.43 Å.", "r²SCAN": -1.13, "HSE06": -1.15, "PBEsol": -1.02}, {"member": "Si_As–v_Ga(-2)", "note": "The As is on or near a site of its own, 2.2 Å from the nearest part of the defect, and has 3 Ga at 2.42 to 2.45 Å.", "r²SCAN": -1.09, "HSE06": -1.1, "PBEsol": -1.0}, {"member": "Te_As–v_Ga(-2)", "note": "The As is on or near a site of its own, 2.2 Å from the nearest part of the defect, and has 3 Ga at 2.42 Å.", "r²SCAN": -1.14, "HSE06": -1.16, "PBEsol": -1.03}], "agreement": {"margin": 0.1, "all methods": {"on_each_member's_sign": {"agree": 6, "disagree": 0}, "on_each_pair's_order": {"agree": 5, "disagree": 0, "too_close_to_tell": 10}}, "HSE06 against r²SCAN": {"on_each_member's_sign": {"agree": 6, "disagree": 0}, "on_each_pair's_order": {"agree": 5, "disagree": 0, "too_close_to_tell": 10}, "mean_difference": -0.0217, "mean_absolute_difference_as_percent_of_the_mean_size": 1.9, "mean_absolute_difference_in_changes_between_members_as_percent_of_their_mean_size": null}, "PBEsol against r²SCAN": {"on_each_member's_sign": {"agree": 6, "disagree": 0}, "on_each_pair's_order": {"agree": 5, "disagree": 0, "too_close_to_tell": 10}, "mean_difference": 0.105, "mean_absolute_difference_as_percent_of_the_mean_size": 9.0, "mean_absolute_difference_in_changes_between_members_as_percent_of_their_mean_size": null}}}]}